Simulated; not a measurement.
{"series": "Core-level shifts of the host's atoms around a guest on a site of O next to Ga on a site of Hf in Hf₀.₅Zr₀.₅O₂ in hafnia's polar orthorhombic form, with Hf and Zr in alternate (001) planes", "what_changes": "the guest and the charge, and with them at times the shape or the kind of site", "about": "These values are gathered from the members' own records, and the series may have further members that aren't given here. A pair of members is compared in the methods that have both. The methods disagree on it if two put it in opposite orders, each by more than any stated margin, and it's otherwise too close to tell if one is within that margin. Signs are counted likewise. A percentage is null where the mean size is within the margin. Agreement between methods doesn't show that they're right.", "quantities": [{"quantity": "the Zr 3d shift of the defect's own Zr, or else of the one whose bonds it changes most, or if our count of bonds finds none, of the one within 5.5 Å that has the largest initial-state shift, against its own site in the perfect crystal (or, if it's on none, the mean of the sites), in eV", "methods_and_checks": ["Each is a ΔSCF shift in VASP, with a whole core hole, on r²SCAN's structure in a cell of 144 sites, and is positive for a higher binding energy. A small v is a vacancy. This method missed its lab check: r²SCAN's shifts of hosts' atoms were a mean 56% off those measured for the same bonds at surfaces, at interfaces and in films, mostly too large at charged defects and too small at neutral ones, and its shifts of guests were 89% off. That of Si–H in silicon had the wrong sign, and no metal's line was checked."], "members": [{"member": "C_O–Ga_Hf(+1)", "note": "The Zr is on or near a site of its own, 2.3 Å from the nearest part of the defect, and has 6 O at 2.03 to 2.27 Å and 1 C at 2.36 Å. The empty site of O is of kind 1 of 4, which has 2 Hf at 2.12 to 2.24 Å and 2 Zr at 2.15 to 2.26 Å in the perfect crystal. Another Zr's initial-state shift in r²SCAN is the other way, +0.49 eV against this one's -0.34.", "r²SCAN": -0.61, "HSE06": -0.66, "PBEsol": -0.54}, {"member": "C_O–Ga_Hf(-3)", "note": "The Zr is on or near a site of its own, 2.2 Å from the nearest part of the defect, and has 6 O at 2.11 to 2.30 Å and 1 C at 2.15 Å. The site of O that holds C is of kind 1 of 4, which has 2 Hf at 2.12 to 2.24 Å and 2 Zr at 2.15 to 2.26 Å in the perfect crystal.", "r²SCAN": -1.73, "HSE06": -1.84, "PBEsol": -1.59}], "agreement": {"margin": 0.1, "all methods": {"on_each_member's_sign": {"agree": 2, "disagree": 0}, "on_each_pair's_order": {"agree": 1, "disagree": 0}}, "HSE06 against r²SCAN": {"on_each_member's_sign": {"agree": 2, "disagree": 0}, "on_each_pair's_order": {"agree": 1, "disagree": 0}, "mean_difference": -0.08, "mean_absolute_difference_as_percent_of_the_mean_size": 6.8, "mean_absolute_difference_in_changes_between_members_as_percent_of_their_mean_size": 5.4}, "PBEsol against r²SCAN": {"on_each_member's_sign": {"agree": 2, "disagree": 0}, "on_each_pair's_order": {"agree": 1, "disagree": 0}, "mean_difference": 0.105, "mean_absolute_difference_as_percent_of_the_mean_size": 9.0, "mean_absolute_difference_in_changes_between_members_as_percent_of_their_mean_size": 6.2}}}]}